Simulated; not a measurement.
{"film": "amorphous In–Zn oxide (In:Zn = 1:1)", "defect": "one H in an oxygen vacancy", "series": "Single H atoms in oxygen vacancies in amorphous In–Zn oxide (In:Zn = 1:1), from site to site", "method": "Plane-wave PAW DFT in our DFT code, at the one k-point (¼, ¼, ¼) and at the film's own fixed lattice. r²SCAN found the structures, with the middle of a smooth cutoff at 330 eV in the searches and then at 540 eV. HSE06, DD-PBE0 and HISS are single points at those structures, at 510 eV. DD-PBE0 has 1/ε∞ = 0.248 of exact exchange, by the film's calculated ε∞, and HISS is a double range-separated hybrid. An even number of electrons was relaxed without spin, and then tested for a lower magnetic state in r²SCAN, but in the hybrids only at saddles with a narrow gap. \"HSE06, relaxed\" is no single point, but has each structure converged again in HSE06. At each charge DFT relaxed starting structures about the site, and for a full shell that stayed there a learned potential proposed more. The lowest form at the site was taken, which needn't be the lowest in the cell. Where hops were searched, it then settled, step by step, into any lower minimum that it reaches with its electrons kept, either over less than 0.2 eV or, if that minimum is no hop away, by a way no higher than its lowest hop. Values are for the settled form unless they say otherwise. Only forms with the H on metal were searched, and a hydroxyl beside trapped electrons may lie lower. Further electrons count as the defect's if a metal within 4.2 Å of the H has a good share of them, so their trap may be a new bond beside it. Some starts at −1 moved metals or an O by 1 to 3 Å to make room for one, and how fast such a form arises is unknown. The learned potential followed up only the first round of those starts, and only where that gave a new or lower form. A hop moves an O or H by over 1.5 Å to another site, or changes what an H is bonded to. It keeps any trapped electrons at every minimum and saddle on its way, and in r²SCAN has a barrier back of at least 0.15 eV. Its barrier is r²SCAN's highest saddle over the start, with no zero-point energy or correction for images. Where it has several, those within 0.1 eV of that one were tested too, and some lower ones, as where its prefactor is large. Its rate adds the waiting time over any of them that lengthens the wait by a quarter or more in some method. An untested one may still be the slowest. A rate is along that one way, and counts no time in any minimum but the start. A hop's end may fall further. A single hop may be undone, so these aren't the activation energies of diffusion. Climbing-image nudged elastic bands (NEBs) ran towards the likeliest neighbouring minima. A saddle was sought at each hump, and any that converged was relaxed down both sides, until saddles, or NEBs with no hump, joined the two ends, or a few rounds had run. The lowest hops found are given, with each sort of end in turn. Rates are from harmonic transition-state theory with quantum modes and no thermal expansion, times Skodje and Truhlar's tunnelling factor for a parabolic barrier. A prefactor is one saddle's rate divided by exp(−barrier/kT), so it includes the zero-point energy, which the barrier leaves out. Every method's rate has r²SCAN's prefactor, in which any other mode within 15 cm⁻¹ of zero counts as 15. The modes are the whole cell's, at the lower cutoff. Structures and charges are r²SCAN's. In, Ga and Zn count as bonded to O within 2.65, 2.35 and 2.5 Å, and to H within 2.45, 2.2 and 2.25. A bond to O is broken or made if it passes that by 0.15 Å on both sides. Coordinates are in Å from the O, the vacant site, the H or the middle of two H.", "film's_making": "The film is modelled by 7 cubic, periodic and stoichiometric cells of 162 atoms, with no surface and no hydrogen of their own. A learned potential cooled each from a melt, at 10 K/ps from 1,900 to 700 K, at no pressure. 5 more of this film's cells were dropped for beginning to crystallise. r²SCAN relaxed the cells to zero pressure, though a cube keeps a shear stress of about 1 GPa, and aged them: it put a vacancy (neutral, and +2) or a proton at each O, or a hydride beside each metal atom, relaxed, undid that and relaxed again, and kept any form that was over 0.04 eV lower with no O–O or metal–metal bond. A wider search can still find lower ones. A sputtered or ALD film isn't made so, and its structure may differ.", "known_errors": "At 34 sites r²SCAN's search was repeated with twice the effort and another seed. Of their 50 lowest barriers, 37 stayed within 0.05 eV. The rest moved by a median of 24%, and three several-fold, mostly as the defect began in another form. At the full cutoff and with opposite finite differences, 12 hops' r²SCAN prefactors moved by 0.08 of a decade (root mean square; 20%), but the harmonic approximation itself wasn't tested. Converged again in cells eight times as large, in r²SCAN at the lower cutoff, 61 barriers moved by 0.10 eV (root mean square; 12% of their mean), and most where the defect rearranges the film widely. Nine more had saddles whose filled level lay over r²SCAN's conduction edge or within 0.3 eV of it, and at least four of those ionised. Even with their electrons kept at the defect, the nine fell by 25% on average (17% in HSE06 at those structures), and two by over 75%. At the same structures, 31 r²SCAN barriers differed in VASP by 0.05 eV (root mean square; 6%). Against the RPA at the same structures, 36 barriers of defects with H were on average 12% lower in r²SCAN, and 7 to 8% in HSE06 and DD-PBE0, while HISS's scattered by 12%. For 24 of bare vacancies, the root mean square difference was 5% in HSE06 and DD-PBE0, 10% in r²SCAN and 14% in HISS.", "lab_check": "We found no measured barrier or rate that is known to be this defect's, so these values are unchecked. Models of films' anneals and transistors' drift that were built on like calculations have missed their tests against measurements.", "cell": {"atoms": "In36 Zn36 O90", "side_Å": 12.82, "film's_density_g/cm³": 6.32}, "site": "cell 1, site 97 (In2Zn), an O that was chosen at random, apart from its cell's others", "charges": [{"charge": "+1", "start": {"vacant_O_site_in_the_perfect_film,_which_isn't_the_chosen_one": {"its_metals_(and_how_many_O_each_has)": "Zn at 2.01 Å (4 O), In at 2.12 Å (5 O), In at 2.19 Å (6 O), In at 2.32 Å (5 O)", "Bader_charge_e": -1.29, "electron's_potential_energy_over_the_mean_at_O_eV": -0.0}, "hydrogen_is": "H on metal", "hydrogen": [{"nearest_O_Å": 2.393, "its_metals": "In at 1.76 Å (4 O), In at 2.44 Å (5 O)", "Bader_charge_e": -0.38}]}, "search": "86 relaxations at neighbouring places, 49 NEBs and 48 saddles", "ionising": "It can give electrons to the conduction band, as it becomes a hydroxyl. In r²SCAN the lowest such way found has its top 0.93 eV over the start. That is only an upper bound, and has no rate, since the band lies well over its true edge at this k-point.", "hops": [{"hop": "from H on metal to a hydroxyl", "saddles_on_the_way": 1, "H_moves_Å": [2.04], "film's_change": {"furthest_move": "In by 0.32 Å"}, "saddle": {"its_unstable_mode_moves_most": "H", "hydrogen": [{"nearest_O_Å": 1.464, "its_metals": "In at 1.83 Å (4 O), In at 2.44 Å (5 O)", "Bader_charge_e": -0.06}], "atoms_within_3.5_Å_of_the_moving_H_xyz": "H 0.00 0.00 0.00; O -0.94 0.62 -0.93; In 0.30 -1.54 0.95; In 1.25 2.09 -0.05; Zn -1.72 1.67 0.56; O -2.01 -1.81 0.21; In -0.22 0.77 -2.92; O 0.39 -2.97 -0.74; In -2.80 -0.43 -1.27; O 3.04 0.65 0.29; O 1.16 2.17 -2.07; O 1.47 2.05 2.07; O -0.74 3.33 0.20", "imaginary_wavenumber_cm⁻¹": 1052}, "end": {"hydrogen_is": "a hydroxyl", "hydrogen": [{"nearest_O_Å": 0.979, "next_O_Å": 2.28, "between_those_O_Å": 2.79, "nearest_O's_metals": "Zn at 2.08 Å (4 O), In at 2.17 Å (6 O), In at 2.25 Å (6 O)", "Bader_charge_e": 0.53}], "trapped_electrons": {"of_the_highest_filled_level": "In with 4 O has 23% (and gains 0.77 e)"}}, "end_over_the_start_eV": {"r²SCAN": -0.03, "HSE06": -0.04, "DD-PBE0": -0.01, "HISS": 0.17, "HSE06, relaxed": -0.06}, "barrier_eV": {"r²SCAN": 0.66, "HSE06": 0.7, "DD-PBE0": 0.71, "HISS": 0.84, "HSE06, relaxed": 0.71}, "barrier's_range_across_methods": {"eV": 0.18, "percent_of_their_mean": 25}, "repeats": [{"method": "Exact exchange with RPA correlation in our DFT code, on r²SCAN's orbitals, with a screening cutoff of 200 eV and at the same k-point and structures. The program warns of so coarse a mesh, but in one InGaZnO₄ cell a 2×2×2 one moved a level and two barriers by under 0.01 eV (about 1% of a barrier).", "barrier_eV": 0.81}], "zero-point_change_eV": -0.04, "rates": {"100 °C": {"prefactor_THz": 23.0, "log10_of_the_rate_per_second": {"r²SCAN": 4.5, "HSE06": 3.9, "DD-PBE0": 3.7, "HISS": 2.0, "HSE06, relaxed": 3.8}, "range_in_decades": 2.5, "H's_rate_over_D's": 2.7}, "250 °C": {"prefactor_THz": 12.0, "log10_of_the_rate_per_second": {"r²SCAN": 6.7, "HSE06": 6.3, "DD-PBE0": 6.2, "HISS": 5.0, "HSE06, relaxed": 6.3}, "range_in_decades": 1.8, "H's_rate_over_D's": 1.9}, "400 °C": {"prefactor_THz": 8.8, "log10_of_the_rate_per_second": {"r²SCAN": 8.0, "HSE06": 7.7, "DD-PBE0": 7.6, "HISS": 6.7, "HSE06, relaxed": 7.7}, "range_in_decades": 1.4, "H's_rate_over_D's": 1.7}}, "notes": ["At the end, in r²SCAN, the highest filled level lies over the conduction edge or within 0.3 eV of it, so in a larger cell the band may take its electrons."]}, {"hop": "H moves among the metals", "saddles_on_the_way": 1, "H_moves_Å": [2.57], "film's_change": {"furthest_move": "O by 1.67 Å", "move_over_0.5_Å": "2 O, 1 In and 1 Zn", "bonds_broken": "4 In–O and 1 Zn–O", "bonds_made": "3 In–O and 1 Zn–O"}, "saddle": {"its_unstable_mode_moves_most": "H", "hydrogen": [{"nearest_O_Å": 2.366, "its_metals": "Zn at 1.70 Å (4 O), In at 2.16 Å (5 O)", "Bader_charge_e": -0.45}], "atoms_within_3.5_Å_of_the_moving_H_xyz": "H 0.00 0.00 0.00; Zn 0.02 1.56 0.68; In -1.22 -0.99 1.48; O -0.44 -2.32 -0.16; O 1.63 1.83 -0.71; O -0.71 0.87 2.39; In 0.12 -1.71 -2.09; O -1.82 2.04 -0.24; Zn -1.49 1.25 -2.05; O -2.97 -0.49 0.40; O -0.17 0.13 -3.10", "imaginary_wavenumber_cm⁻¹": 144}, "end": {"hydrogen_is": "H on metal", "hydrogen": [{"nearest_O_Å": 2.488, "its_metals": "Zn at 1.81 Å (4 O), In at 1.97 Å (5 O)", "Bader_charge_e": -0.46}]}, "end_over_the_start_eV": {"r²SCAN": 0.58, "HSE06": 0.73, "DD-PBE0": 0.72, "HISS": 1.0, "HSE06, relaxed": 0.71}, "barrier_eV": {"r²SCAN": 0.8, "HSE06": 0.95, "DD-PBE0": 0.95, "HISS": 1.21, "HSE06, relaxed": 0.93}, "barrier's_range_across_methods": {"eV": 0.41, "percent_of_their_mean": 42}, "zero-point_change_eV": -0.07, "rates": {"100 °C": {"prefactor_THz": 280.0, "log10_of_the_rate_per_second": {"r²SCAN": 3.7, "HSE06": 1.6, "DD-PBE0": 1.6, "HISS": -1.8, "HSE06, relaxed": 1.9}, "range_in_decades": 5.5, "H's_rate_over_D's": 1.2}, "250 °C": {"prefactor_THz": 210.0, "log10_of_the_rate_per_second": {"r²SCAN": 6.6, "HSE06": 5.2, "DD-PBE0": 5.1, "HISS": 2.7, "HSE06, relaxed": 5.4}, "range_in_decades": 4.0, "H's_rate_over_D's": 1.2}, "400 °C": {"prefactor_THz": 180.0, "log10_of_the_rate_per_second": {"r²SCAN": 8.3, "HSE06": 7.1, "DD-PBE0": 7.1, "HISS": 5.2, "HSE06, relaxed": 7.3}, "range_in_decades": 3.1, "H's_rate_over_D's": 1.1}}}, {"hop": "from H on metal to a hydroxyl", "saddles_on_the_way": 2, "H_moves_Å": [2.56], "film's_change": {"furthest_move": "O by 1.89 Å", "move_over_0.5_Å": "3 O, 3 Zn and 1 In", "bonds_broken": "2 In–O and 5 Zn–O", "bonds_made": "2 In–O and 4 Zn–O"}, "saddle": {"its_unstable_mode_moves_most": "H", "hydrogen": [{"nearest_O_Å": 1.528, "its_metals": "In at 1.90 Å (3 O), Zn at 1.93 Å (3 O)", "Bader_charge_e": -0.14}], "atoms_within_3.5_Å_of_the_moving_H_xyz": "H 0.00 0.00 0.00; O -1.05 -1.05 -0.36; In 1.46 -1.02 0.65; Zn -0.55 1.77 0.51; Zn -2.32 -0.68 1.11; O -2.40 1.23 0.16; In -2.03 0.23 -1.80; O 1.41 -2.36 -1.06; O 0.71 -1.73 2.45; Zn -0.48 -2.91 -0.99; O -0.91 1.94 -2.47; O 0.33 3.41 -0.10; O -2.02 0.23 2.79; In 2.37 2.54 -0.41", "imaginary_wavenumber_cm⁻¹": 1212}, "end": {"hydrogen_is": "a hydroxyl", "hydrogen": [{"nearest_O_Å": 0.973, "next_O_Å": 2.47, "between_those_O_Å": 2.88, "nearest_O's_metals": "Zn at 2.08 Å (4 O), Zn at 2.13 Å (4 O), In at 2.23 Å (6 O)", "Bader_charge_e": 0.48}], "trapped_electrons": {"of_the_highest_filled_level": "In with 3 O has 20% (and gains 0.84 e), Zn with 3 O has 9% (and gains 0.25 e)", "closest_of_those_metals": "In–Zn at 3.25 Å, against 3.45 in the perfect film"}}, "end_over_the_start_eV": {"r²SCAN": 0.39, "HSE06": 0.25, "DD-PBE0": 0.26, "HISS": 0.28, "HSE06, relaxed": 0.24}, "barrier_eV": {"r²SCAN": 1.52, "HSE06": 1.53, "DD-PBE0": 1.54, "HISS": 1.62, "HSE06, relaxed": 1.52}, "barrier's_range_across_methods": {"eV": 0.1, "percent_of_their_mean": 7}, "zero-point_change_eV": 0.01, "rates": {"100 °C": {"prefactor_THz": 15.0, "log10_of_the_rate_per_second": {"r²SCAN": -7.3, "HSE06": -7.4, "DD-PBE0": -7.6, "HISS": -8.7, "HSE06, relaxed": -7.3}, "range_in_decades": 1.4, "H's_rate_over_D's": 3.2}, "250 °C": {"prefactor_THz": 8.0, "log10_of_the_rate_per_second": {"r²SCAN": -1.7, "HSE06": -1.8, "DD-PBE0": -1.9, "HISS": -2.7, "HSE06, relaxed": -1.7}, "range_in_decades": 1.0, "H's_rate_over_D's": 2.0}, "400 °C": {"prefactor_THz": 6.3, "log10_of_the_rate_per_second": {"r²SCAN": 1.5, "HSE06": 1.4, "DD-PBE0": 1.3, "HISS": 0.7, "HSE06, relaxed": 1.4}, "range_in_decades": 0.8, "H's_rate_over_D's": 1.7}}}]}], "note_on_the_runs": "A run of rough relaxations has up to four, with the time of all and the steps of the longest.", "run_times": ["rough r²SCAN relaxations of a search, in our DFT code, 24 runs (162 atoms): 327 to 694 s each on 8 vCPUs (AMD EPYC, Intel Xeon).", "rough r²SCAN bands, with their saddles and descents, in our DFT code, 49 runs (162 atoms): 92 to 1,830 s each on 8 vCPUs (AMD EPYC, Intel Xeon).", "r²SCAN saddle search and single point, in our DFT code, 4 runs (162 atoms): 181 to 216 s each on 8 vCPUs (AMD EPYC).", "single points in HSE06, DD-PBE0, HISS, with the search for lower states, in our DFT code, 6 runs (162 atoms): 36 to 95 s each on one H200.", "HSE06 saddle search and single point, in our DFT code, 3 runs (162 atoms): 26 to 29 s each on one H200.", "r²SCAN relaxation and single point, in our DFT code, 3 runs (162 atoms): 141 to 255 s each on 8 vCPUs (AMD EPYC).", "HSE06 relaxation and single point, in our DFT code, 3 runs (162 atoms): 19 to 20 s each on one H200.", "the whole cell's rough r²SCAN force constants, by finite differences, in our DFT code, 4 runs (162 atoms): 149 to 199 s each on one H200.", "single point with r²SCAN, then the RPA, in our DFT code, 2 runs (162 atoms): 82 to 87 s each on one H200."]}